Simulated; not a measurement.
{"title": "Electromigration barriers: the Si antisite with a vacancy in RuSi", "crystal": {"formula": "RuSi", "structure": "CsCl type", "space group": "Pm-3m (221)", "r²SCAN conventional cell's edges in Å, and its angles": [2.914, 2.914, 2.914, 90.0, 90.0, 90.0]}, "method": "Plane-wave PAW DFT in our DFT code, in a periodic cell of 216 sites, at the perfect crystal's lattice at 0 K, with no spin–orbit coupling or zero-point energy. The learned potential PET-MAD proposed the starting structures, and gives none of the values. Structures and vibrations are r²SCAN's, without spin, with 0.25 eV of Gaussian smearing and k-points about 0.25 Å⁻¹ apart. Energies are single points on an interpolated mesh that is three times as fine, extrapolated from 0.15 eV of smearing to none, each with a search for lower electronic and magnetic states at 0.36 Å⁻¹. PBEsol and RPBE take those structures, scaled to their own volumes of the crystal. The smooth cutoff's middle is 450 eV in r²SCAN and 360 eV in the others. Each energy is corrected to zero pressure, by r²SCAN's stress and bulk modulus. In our usual cell, of 108 sites, the defect came too near its own image, so the whole search was repeated in this wider one. The runs below include every cell's, and our tests of size began from the usual cells. The chemical potentials, and the isolated defects of its binding energy, come from a bulk cell of 108 sites. The vibrations of form 2 and the saddle of hop 2 were run separately, in 56 minutes on an H100, and aren't among its listed runs.", "lab_check": "This method missed its lab check. The main method differed from the measured values of 12 energies of vacancies' formation and migration by 12% on average; 5 elements' activation energies of self-diffusion by 3% on average; 5 elements' diffusion coefficients at high temperatures by a factor of 6.9 on average (all too low); 7 tracers' activation energies in compounds by 27% on average (5 too high); and 4 tracers' diffusion coefficients in compounds by a factor of 110 on average (all too low). Those are in Al, Co, Cu, Mo, MoSi2, Ni2Si, Ni3Al, NiAl, TiAl and W, and we found no firm value for Ru, Rh or Ir. Only the compounds' tracers were outside our limits. Compounds were taken as exactly stoichiometric, though a slight excess of one element can move their energies by more than these misses.", "our_tests": "In r²SCAN, in five or six crystals of high symmetry, cells of over twice the size moved 24 single defects' formation energies by 2% on average (0.13 eV at most), and 10 vacancies' barriers by 2% (0.08 eV). One of those cells' 9 searches for an interstitial missed its lowest form, by 0.2 eV. Denser k-points moved such energies by under 1% on average, and prefactors by up to threefold. A second search, on another potential, repeated 20 of 20 defects' barriers, and VASP's single points differed on 13 by under 1% on average (0.04 eV at most). A search can still miss a lower form or route. ", "about": "As this defect travels it carries 2 Ru atoms the other way and 1 Si atom with it. A migration barrier is the highest saddle of the lowest route found on which the defect advances without end, over the lowest form that has the same atoms, which needn't lie on that route. How much it carries depends on its number too, so the activation energy adds its formation energy, with atoms taken from or given to the bulk. That is an effective energy at 300 °C, with the chemical potentials that the bulk's single defects set at the exact composition. Rates are from classical harmonic transition-state theory, with the forms in equilibrium with each other, and are poor for barriers under about 0.15 eV. All methods use r²SCAN's vibrations of all the free atoms, in which any mode under 1.0 THz counts as that, but for a saddle's unstable one. Diffusion is that of a walk on the listed hops. A hop with no prefactor of its own takes that of r²SCAN's limiting one, and a form with no vibrations of its own takes the entropy of r²SCAN's lowest. The walk's count of parallel paths can be threefold off. The temperatures stand for a working chip, an accelerated test and the hottest step in making its wiring, at zero pressure. The current's force isn't calculated here. Lengths are in Å, volumes in Å³, charges in e and moments in μB. Bader charges are rough, and are left out where the program found their basins unstable.", "search": {"about": "The potential tried hops of near atoms of either element into an empty site, and of two in a chain where one alone fell back. The defect had to stay within about 5 Å across, with at most three further misplaced atoms or empty sites. It sought no saddle over 7 eV. r²SCAN screened the likely hops by single points, and refined the lowest routes by climbing-image elastic bands.", "on the potential": {"forms": 45, "elastic bands": 103}, "in r²SCAN": {"single points": 21, "relaxations": 4, "elastic bands": 3}}, "effective formation energy of its lowest form, eV": {"r²SCAN": 3.01, "PBEsol": 3.71, "RPBE": 3.08, "spread": "0.70 eV, or 21% of their mean size"}, "binding energy of form 1 against its parts far apart (Ru vacancy and Si on Ru's site), in eV, positive if bound": {"r²SCAN": 0.49, "PBEsol": 0.19, "RPBE": 0.36}, "supercell": [[8.7413, 8.7413, 8.7413], [8.7413, -8.7413, -8.7413], [-8.7413, 8.7413, -8.7413]], "perfect crystal, in r²SCAN": {"Si": {"mean Bader charge": 0.77, "mean Bader volume": 9.7}, "Ru": {"mean Bader charge": -0.77, "mean Bader volume": 15.1}}, "forms, with energies over each method's lowest": [{"form": 1, "energy, eV": {"r²SCAN": 0.0, "PBEsol": 0.0, "RPBE": 0.0}, "in r²SCAN": {"parts": [{"part": "Ru vacancy", "neighbours": {"Si": "1 at 1.84, 3 at 2.41, 1 at 2.43, 3 at 2.47", "Ru": "3 at 2.90, 3 at 2.92"}, "neighbours in the perfect cell": {"Si": "8 at 2.52", "Ru": "6 at 2.91"}, "neighbours' mean Bader charges": {"Si": 0.71, "Ru": -0.94}}, {"part": "Si on Ru's site", "neighbours": {"Si": "1 at 2.36, 1 at 2.43, 3 at 2.49, 3 at 2.90", "Ru": "3 at 2.50"}, "Bader charge": 0.05, "Bader volume": 11.9}], "the parts' distances from each other, from an antisite's lattice site": [5.05], "other atoms far off any site, with that distance": [["Si", 0.94], ["Si", 0.77], ["Si", 0.68]], "structure": {"elements, in order": "Si109Ru106", "positions": [[-3.9784, 7.6767, -6.8921], [-4.3169, 7.3381, -4.3632], [-4.2812, 10.1427, -4.426], [-1.4752, 4.3903, -10.1785], [-1.4567, 4.3801, -7.2826], [-1.437, 4.3748, -4.3508], [-1.4518, 4.3707, -1.4551], [-1.4495, 7.3381, -7.2307], [-1.5123, 7.3738, -4.426], [-1.4451, 7.2768, -1.4587], [-1.5099, 10.1451, -4.4237], [-1.4509, 10.2041, -1.4598], [-1.416, 13.0842, -1.4845], [1.4611, 1.4767, -13.092], [1.457, 1.462, -10.1963], [1.4567, 1.4599, -7.2816], [1.46, 1.457, -4.3697], [1.4766, 1.4385, -1.4372], [1.4663, 1.457, 1.4587], [1.4526, 4.3726, -10.1961], [1.4475, 4.3794, -7.2748], [1.4587, 4.3707, -4.3655], [1.4589, 4.3663, -1.4548], [1.4657, 4.3612, 1.4665], [1.46, 7.287, -7.2818], [1.455, 7.2768, -4.3589], [1.4543, 7.2823, -1.4595], [1.4611, 7.2774, 1.4554], [1.454, 10.2041, -4.3647], [1.4292, 10.239, -1.4845], [1.4525, 10.19, 1.4404], [1.9967, 13.6518, -0.917], [1.4419, 13.0969, 1.4685], [-7.3789, 7.3215, -7.2472], [4.3732, -1.4543, -10.195], [4.3717, -1.4559, -7.2894], [4.3684, -1.4591, -4.3894], [4.4078, -1.4197, -1.5514], [4.3631, 1.4686, -10.2], [4.3747, 1.4602, -7.2874], [4.3749, 1.4613, -4.3746], [4.3724, 1.457, -1.4474], [4.4244, 1.4643, 1.5106], [4.3686, 4.368, -10.2007], [4.3637, 4.3748, -7.2858], [4.3734, 4.3705, -4.3676], [4.3802, 4.3613, -1.4481], [4.3732, 4.3737, 1.4595], [4.3631, 4.3688, 4.3823], [4.3656, 7.2854, -7.2833], [4.3676, 7.2885, -4.3672], [4.3692, 7.2774, -1.4527], [4.3716, 7.2793, 1.4579], [4.3747, 7.2813, 4.374], [4.3443, 10.2154, -4.3533], [4.3542, 10.19, -1.4613], [4.3684, 10.1793, 1.4546], [4.3749, 10.1942, 4.3751], [-4.359, 4.3556, -10.2131], [-4.3334, 4.276, -7.2472], [-4.3688, 4.3801, -4.3705], [7.2875, -4.3708, -7.2816], [7.2845, -4.3676, -4.3697], [7.2877, -1.4528, -7.2874], [7.2889, -1.4527, -4.3746], [7.2846, -1.4551, -1.4474], [7.3017, 1.4742, -7.3108], [7.2945, 1.4669, -4.3812], [7.3042, 1.4767, -1.4527], [7.229, 1.4015, 1.5463], [7.2763, 4.3662, -7.3008], [7.2853, 4.3737, -4.3705], [7.2895, 4.3724, -1.4567], [7.2961, 4.3688, 1.4493], [7.2903, 4.3677, 4.3766], [7.2656, 7.2821, -7.2866], [7.2804, 7.2886, -4.3661], [7.2875, 7.2872, -1.457], [7.2877, 7.2813, 1.461], [7.3017, 7.258, 4.3879], [7.2763, 7.2679, 7.2799], [-1.4674, 1.4669, -13.1018], [-1.4567, 1.4578, -10.195], [-1.4524, 1.4529, -7.2801], [-1.4468, 1.4463, -4.3606], [-1.4559, 1.457, -1.4538], [10.1983, -4.3688, -4.3655], [10.198, -1.4541, -4.3676], [10.1888, -1.4473, -1.4481], [10.2013, 1.4578, -4.3705], [10.2, 1.462, -1.4567], [10.1963, 1.4686, 1.4493], [10.2178, 4.3903, -4.389], [10.2002, 4.3726, -1.4612], [10.1956, 4.368, 1.4548], [10.1705, 4.343, 4.4116], [1.4663, -1.4551, -13.1117], [1.4657, -1.4473, -10.2075], [1.4611, -1.4584, -7.2913], [1.4524, -1.4733, -4.3787], [1.4419, -1.4452, -1.4719], [13.105, -1.4584, -1.4527], [13.1147, 1.4599, -1.457], [13.1089, 1.4602, 1.461], [4.3802, -4.3618, -10.2075], [4.3692, -4.3664, -7.2913], [4.3542, -4.3751, -4.3788], [7.2804, -7.2799, -7.2801], [-5.3803, 6.2743, -8.2942], [-5.8174, 5.8376, -5.8741], [-2.9106, 2.9201, -11.6486], [-2.9107, 2.9063, -8.7365], [-2.8979, 2.9115, -5.8117], [-2.9071, 2.9115, -2.9092], [-2.9603, 5.8376, -8.7312], [-2.8912, 5.8386, -5.805], [-2.9059, 5.8247, -2.9065], [-5.8164, 8.7638, -5.8049], [-2.9115, 8.7435, -2.9087], [-2.9467, 11.6611, -2.9077], [-0.0022, 0.0158, -14.5529], [-0.0023, 0.0066, -11.6505], [0.0034, 0.0056, -8.7383], [0.0034, -0.0014, -5.8234], [0.0064, 0.0031, -2.9073], [-0.0074, 0.0031, 0.0048], [-0.009, 2.922, -11.6467], [-0.0084, 2.9209, -8.7339], [0.0046, 2.9115, -5.8208], [0.0083, 2.9047, -2.9054], [0.0072, 2.9054, 0.0074], [-0.0314, 5.8387, -8.73], [0.0072, 5.8247, -5.8196], [0.0045, 5.8131, -2.9093], [0.0042, 5.8136, 0.0087], [0.0051, 8.7435, -5.8253], [0.0061, 8.7083, -2.9077], [0.0052, 8.7216, -0.0002], [-0.0621, 11.5929, -2.9759], [-0.0343, 11.6207, 0.0005], [-0.0776, 14.5594, -0.0093], [2.925, -2.9025, -11.6864], [2.9172, -2.9103, -8.7719], [2.9175, -2.91, -5.8714], [2.9044, -2.9231, -2.9913], [2.9109, 0.0079, -11.6478], [2.9135, 0.0045, -8.7385], [2.9157, 0.0062, -5.8275], [2.9185, 0.0031, -2.9212], [2.9239, -0.0468, 0.0102], [2.8994, 2.9182, -11.6505], [2.8999, 2.9179, -8.7326], [2.9167, 2.9172, -5.8219], [2.9212, 2.9054, -2.9065], [2.925, 2.8823, 0.0112], [2.9109, 2.921, 2.9216], [2.8831, 5.831, -8.7378], [2.9165, 5.8273, -5.823], [2.9224, 5.8136, -2.9095], [2.9172, 5.7968, 0.0035], [2.9135, 5.8302, 2.9182], [2.9172, 8.743, -5.8258], [2.9136, 8.7216, -2.9086], [2.9175, 8.6974, 0.0037], [2.9157, 8.7412, 2.9199], [2.9142, 11.6207, -2.948], [2.9044, 11.5774, -0.0094], [2.9185, 11.6476, 2.9168], [5.8331, -5.8241, -8.7383], [5.8262, -5.8241, -5.8234], [5.832, -2.914, -8.7385], [5.8337, -2.9118, -5.8276], [5.8306, -2.909, -2.9212], [5.8293, 0.0017, -8.7379], [5.832, 0.0044, -5.8265], [5.8434, 0.0158, -2.916], [5.8501, 0.0226, 0.0111], [5.8079, 2.9189, -8.7414], [5.8316, 2.9171, -5.8289], [5.8342, 2.9183, -2.916], [5.8354, 2.921, -0.0028], [5.8298, 2.9188, 2.916], [5.7836, 5.8312, -8.7375], [5.8275, 5.8294, -5.8213], [5.8331, 5.8304, -2.9103], [5.832, 5.8302, -0.0002], [5.8292, 5.8309, 2.9155], [5.8079, 5.8273, 5.8327], [5.8285, 8.7457, -5.8231], [5.8261, 8.7453, -2.9103], [5.8337, 8.7412, 0.0019], [5.8319, 8.7423, 2.9182], [5.8316, 8.7399, 5.8309], [8.739, -5.823, -5.8208], [8.7447, -2.9109, -5.8219], [8.7329, -2.9064, -2.9066], [8.7447, 0.0041, -5.8289], [8.7458, 0.0067, -2.916], [8.7485, 0.0079, -0.0028], [8.7477, 2.9202, -5.8243], [8.7496, 2.9221, -2.9227], [8.7457, 2.9182, -0.0144], [8.7474, 2.9198, 2.8808], [8.7338, 5.8322, -5.8244], [8.7485, 5.8349, -2.9221], [8.7455, 5.8362, -0.0139], [8.7465, 5.8273, 2.8942], [8.707, 5.828, 5.7932], [11.6411, -2.9051, -2.9095], [11.6579, 0.0056, -2.9103], [11.6578, 0.0045, -0.0002], [11.6624, 2.921, -2.9221], [11.6637, 2.9179, -0.0139], [11.6549, 2.9189, 2.8941], [14.5687, 0.0062, 0.002]]}}}, {"form": 2, "energy, eV": {"r²SCAN": 0.32, "PBEsol": 0.03, "RPBE": 0.2}, "in r²SCAN": {"parts": ["Ru vacancy", "Si on Ru's site"], "the parts' distances from each other, from an antisite's lattice site": [2.91], "its vibrations' entropy over form 1's, with thermal expansion, in k": 4.0, "its share of these defects at 300 °C": 0.05, "note": "It has an unstable vibration, of 0.44i THz, and so may not be a minimum, though that counts here as a soft, stable one."}}, {"form": 3, "energy, eV": {"r²SCAN": 1.61, "PBEsol": 1.51, "RPBE": 1.38}, "in r²SCAN": {"parts": ["Ru vacancy", "Si on Ru's site", "Si on Ru's site", "Ru on Si's site"], "the parts' distances from each other, from an antisite's lattice site": [2.91, 4.12, 2.52, 2.91, 2.52, 2.52], "other atoms far off any site, with that distance": [["Ru", 0.71]]}}], "hops, with energies likewise": [{"hop": 1, "from form": 2, "to form": 2, "moves": ["Si goes 2.96 Å along about ⟨001⟩, from Ru's site to Ru's site"], "saddle, eV": {"r²SCAN": 1.52, "PBEsol": 1.42, "RPBE": 1.34}}, {"hop": 2, "from form": 3, "to form": 3, "moves": ["Si goes 2.34 Å, from Si's site to Ru's site", "Si goes 2.34 Å, from Ru's site to Si's site"], "saddle, eV": {"r²SCAN": 2.55, "PBEsol": 2.48, "RPBE": 2.32}, "r²SCAN Vineyard prefactor from form 1, THz": 57.0}, {"hop": 3, "from form": 3, "to form": 2, "moves": ["Si goes 2.68 Å along about ⟨111⟩, from Ru's site to Si's site", "Ru goes 2.49 Å, from Si's site to Ru's site"], "saddle, eV": {"r²SCAN": 2.61, "PBEsol": 2.53, "RPBE": 2.36}, "r²SCAN Vineyard prefactor from form 1, THz": 52.0}], "directions": {"in any direction": {"the hops in one period of r²SCAN's route, each in some orientation and sense": [3, 3, 2, 3, 1, 3, 2], "limiting hop": {"r²SCAN": 3, "PBEsol": 3, "RPBE": 3}, "migration barrier, eV": {"r²SCAN": 2.61, "PBEsol": 2.53, "RPBE": 2.36, "spread": "0.26 eV, or 10% of their mean size"}, "form 1 isn't on this route, whose barrier from its own lowest form is, in eV": {"r²SCAN": 2.29, "PBEsol": 2.5, "RPBE": 2.16}, "activation energy, with its formation, eV": {"r²SCAN": 5.62, "PBEsol": 6.24, "RPBE": 5.44, "spread": "0.81 eV, or 14% of their mean size"}, "r²SCAN migration volume": 2.3, "rates": {"r²SCAN unstable mode, i THz": 1.7, "r²SCAN Vineyard prefactor from form 1, in the fixed cell, THz": 52.0, "prefactor with thermal expansion, as used, THz": 200.0, "log10 of the passages over one such saddle each way, per second, over the number of defects in the lowest form": {"100 °C": {"r²SCAN": -21.0, "PBEsol": -19.9, "RPBE": -17.5, "spread": 3.5}, "300 °C": {"r²SCAN": -8.7, "PBEsol": -8.0, "RPBE": -6.4, "spread": 2.3}, "400 °C": {"r²SCAN": -5.3, "PBEsol": -4.7, "RPBE": -3.3, "spread": 2.0}}}, "log10 of the defect's own diffusion coefficient at 300 °C, in cm²/s": {"r²SCAN": -24.4, "PBEsol": -25.1, "RPBE": -22.4}, "doubts": ["Some of these results are doubtful; see the notes after them."], "limiting saddle, in r²SCAN": {"moving atoms": [{"element": "Si", "off the straight line": 0.11, "neighbours": {"Ru": "1 at 2.37, 1 at 2.60, 1 at 2.69", "Si": "1 at 2.47, 2 at 2.54, 1 at 2.55, 1 at 2.68, 1 at 2.72, 1 at 2.94, 1 at 2.96"}, "Bader charge": 0.2, "Bader volume": 12.4}, {"element": "Ru", "off the straight line": 0.2, "neighbours": {"Si": "1 at 2.32, 1 at 2.37, 1 at 2.39, 1 at 2.42, 1 at 2.45, 1 at 2.51", "Ru": "1 at 2.76, 1 at 2.78, 1 at 2.85"}, "Bader charge": -1.08, "Bader volume": 16.8}], "structure": {"elements, in order": "Si109Ru106", "positions": [[-6.063, 5.5518, -5.6629], [-4.2912, 7.3218, -4.333], [-4.3889, 10.1851, -4.4008], [-1.4882, 4.389, -10.1786], [-1.4472, 4.3704, -7.2819], [-1.4523, 4.385, -4.3833], [-1.4545, 4.3742, -1.45], [-1.5454, 7.286, -7.301], [-1.4325, 7.2886, -4.3717], [-1.4565, 7.2943, -1.4518], [-1.4501, 10.2085, -4.3666], [-1.4519, 10.2105, -1.4482], [-1.4654, 13.117, -1.4523], [1.4729, 1.4821, -13.1281], [1.4496, 1.4511, -10.2039], [1.4578, 1.4553, -7.2944], [1.4573, 1.456, -4.3808], [1.4526, 1.4674, -1.4678], [1.4666, 1.4695, 1.4716], [1.4472, 4.3727, -10.1967], [1.4586, 4.3693, -7.2856], [1.4577, 4.3742, -4.3727], [1.4716, 4.3575, -1.4408], [1.4596, 4.3712, 1.4591], [1.4487, 7.2862, -7.2696], [1.4646, 7.2844, -4.3714], [1.4592, 7.2778, -1.4502], [1.4569, 7.2828, 1.4605], [1.4607, 10.1918, -4.3726], [1.4595, 10.1846, -1.4563], [1.4556, 10.2089, 1.4659], [1.4839, 13.1261, -1.4557], [1.5503, 13.175, 1.2141], [-7.373, 7.4154, -7.2967], [4.3501, -1.456, -10.2093], [4.3662, -1.4513, -7.2953], [4.3636, -1.4526, -4.3887], [4.4161, -1.3902, -1.511], [4.3755, 1.4635, -10.1969], [4.3683, 1.458, -7.2933], [4.3645, 1.4581, -4.3796], [4.3688, 1.4793, -1.4374], [4.1133, 1.112, 1.6926], [4.3638, 4.376, -10.1928], [4.3753, 4.3747, -7.2837], [4.3736, 4.3697, -4.3655], [4.3653, 4.3635, -1.4464], [4.3787, 4.3421, 1.4522], [4.3696, 4.3673, 4.369], [4.3711, 7.2874, -7.2773], [4.3806, 7.2812, -4.3642], [4.3662, 7.2726, -1.4493], [4.369, 7.2768, 1.4617], [4.3625, 7.2862, 4.3759], [4.3732, 10.1918, -4.373], [4.386, 10.1658, -1.4699], [4.3726, 10.1793, 1.4587], [4.3566, 10.2019, 4.3685], [-4.3976, 4.3444, -10.2089], [-4.2642, 4.2941, -7.2787], [-4.3032, 4.3325, -4.3188], [7.2787, -4.362, -7.284], [7.2817, -4.3657, -4.3698], [7.2798, -1.4524, -7.2855], [7.278, -1.4575, -4.3685], [7.2513, -1.4488, -1.4265], [7.2834, 1.4642, -7.2871], [7.2882, 1.4656, -4.3822], [7.2291, 1.4204, -1.4024], [7.2615, 1.4718, 1.4605], [7.324, 4.3983, -7.2525], [7.2735, 4.3764, -4.3604], [7.2645, 4.3632, -1.4347], [7.2742, 4.3669, 1.4676], [7.2688, 4.362, 4.3638], [7.2796, 7.2909, -7.2613], [7.3453, 7.2597, -4.3598], [7.2804, 7.2837, -1.4494], [7.2813, 7.2799, 1.4644], [7.2778, 7.2797, 4.3743], [7.2656, 7.2994, 7.2804], [-1.464, 1.4606, -13.0949], [-1.4298, 1.4285, -10.2201], [-1.4494, 1.4451, -7.2904], [-1.4498, 1.4463, -4.363], [-1.4634, 1.4644, -1.4531], [10.1908, -4.3626, -4.3657], [10.1866, -1.4569, -4.3594], [10.1818, -1.4583, -1.449], [10.1873, 1.444, -4.3599], [10.1807, 1.4373, -1.4332], [10.1961, 1.4535, 1.4672], [10.0431, 4.2797, -4.2161], [10.1842, 4.3715, -1.4358], [10.1922, 4.3683, 1.4601], [10.196, 4.3692, 4.3752], [1.9697, -0.967, -13.6219], [1.4407, -1.4718, -10.2511], [1.452, -1.4582, -7.2929], [1.4484, -1.4565, -4.3787], [1.4511, -1.4809, -1.4667], [13.1005, -1.4585, -1.4487], [13.1037, 1.452, -1.4436], [13.1122, 1.4568, 1.4645], [4.3426, -4.346, -10.2165], [4.3646, -4.3676, -7.2909], [4.3685, -4.3769, -4.3746], [7.2724, -7.271, -7.2885], [-5.5617, 6.1152, -8.5028], [-5.0541, 7.4182, -6.5926], [-2.9122, 2.909, -11.6558], [-2.8965, 2.8873, -8.7456], [-2.9024, 2.888, -5.8157], [-2.9158, 2.9122, -2.9027], [-2.991, 5.7986, -8.7699], [-2.8423, 5.7831, -5.828], [-2.9213, 5.8398, -2.9171], [-2.7929, 8.7894, -5.7963], [-2.9077, 8.7436, -2.8953], [-2.9177, 11.6551, -2.9035], [-0.006, 0.038, -14.5521], [-0.0243, 0.0045, -11.6326], [0.0046, -0.0059, -8.733], [-0.0049, -0.002, -5.8267], [-0.0158, 0.0071, -2.9161], [-0.0296, 0.0238, -0.005], [0.0014, 2.9204, -11.6586], [0.0013, 2.9137, -8.7433], [0.0036, 2.9068, -5.8296], [-0.006, 2.9199, -2.9156], [-0.0076, 2.9216, 0.003], [-0.0367, 5.8278, -8.7308], [0.0377, 5.8208, -5.8232], [-0.0073, 5.8312, -2.9072], [-0.0078, 5.8356, 0.0035], [0.0529, 8.7441, -5.8111], [0.0028, 8.7455, -2.8956], [0.0007, 8.7532, 0.0111], [0.0034, 11.6614, -2.8988], [0.0043, 11.6716, 0.0171], [-0.0413, 14.6186, -0.0025], [2.8907, -2.9436, -11.7308], [2.9033, -2.9126, -8.7624], [2.9124, -2.9128, -5.8349], [2.9022, -2.9314, -2.9008], [2.9057, 0.0121, -11.6701], [2.9132, -0.0012, -8.7592], [2.9101, 0.001, -5.8606], [2.8977, -0.0107, -2.9756], [2.8844, 0.0165, -0.1468], [2.9117, 2.9205, -11.654], [2.9149, 2.9169, -8.7469], [2.9179, 2.9156, -5.8368], [2.9066, 2.9088, -2.9274], [2.9137, 2.9212, -0.0046], [2.9182, 2.8984, 2.9079], [2.8905, 5.8279, -8.7349], [2.9416, 5.8262, -5.8238], [2.903, 5.8205, -2.9086], [2.908, 5.8164, 0.0106], [2.9064, 5.8378, 2.9244], [2.94, 8.7399, -5.8236], [2.9121, 8.7315, -2.9093], [2.9153, 8.6997, 0.0112], [2.9081, 8.7711, 2.9238], [2.9152, 11.6367, -2.9248], [2.9346, 11.5637, -0.0272], [2.9317, 11.743, 2.9136], [5.8196, -5.8181, -8.7415], [5.8268, -5.8198, -5.827], [5.8171, -2.9072, -8.7501], [5.8244, -2.909, -5.8357], [5.8089, -2.9118, -2.9233], [5.8291, 0.0067, -8.7383], [5.8289, 0.006, -5.8351], [5.8211, 0.0056, -2.9361], [5.8164, 0.0303, -0.001], [5.8347, 2.9246, -8.7334], [5.835, 2.9203, -5.8322], [5.8152, 2.9067, -2.9235], [5.8416, 2.9459, -0.0112], [5.8364, 2.9445, 2.9198], [5.8031, 5.8354, -8.7296], [5.8612, 5.8314, -5.8127], [5.8054, 5.8243, -2.9045], [5.8213, 5.8408, 0.011], [5.819, 5.8427, 2.923], [5.8183, 5.8314, 5.8362], [5.8373, 8.744, -5.8211], [5.8198, 8.731, -2.911], [5.8342, 8.7364, 0.0049], [5.8209, 8.7421, 2.9228], [5.8136, 8.7455, 5.8349], [8.7323, -5.8096, -5.8272], [8.7369, -2.9041, -5.8256], [8.7236, -2.9151, -2.9062], [8.7422, 0.0048, -5.8238], [8.7255, -0.0161, -2.9021], [8.7293, -0.0119, 0.0203], [8.75, 2.9137, -5.8101], [8.7088, 2.8591, -2.8705], [8.7474, 2.903, 0.0218], [8.7507, 2.9203, 2.9282], [8.8368, 5.8212, -5.7962], [8.6885, 5.7754, -2.8541], [8.7369, 5.8251, 0.0298], [8.7394, 5.8298, 2.9295], [8.7306, 5.8345, 5.8366], [11.6451, -2.9094, -2.9064], [11.645, 0.0023, -2.9067], [11.6448, -0.0027, 0.0048], [11.6415, 2.9037, -2.9134], [11.6553, 2.9123, -0.0041], [11.6595, 2.917, 2.9088], [14.5548, 0.0081, 0.0056]]}}, "notes_on_the_results": {"doubts": ["Form 2 holds over 30% of these defects in PBEsol and RPBE, and its entropy is unsure, as it may not be a minimum. So the defect's own diffusion coefficient there may be severalfold off."]}}}, "in a cell of 108 sites, which isn't used": {"effective formation energy, eV": {"r²SCAN": 3.06, "PBEsol": 3.73, "RPBE": 3.11}, "migration barrier, eV": {"in any direction": {"r²SCAN": 2.62, "PBEsol": 2.55, "RPBE": 2.34}}}, "for reference, copper's vacancy, calculated alike": {"migration barrier, eV": {"r²SCAN": 0.81, "PBEsol": 0.82, "RPBE": 0.69}, "activation energy, with its formation, eV": {"r²SCAN": 1.96, "PBEsol": 2.07, "RPBE": 1.68}}, "doubts": ["No wider cell was run, for its cost.", "Some of these results are doubtful; see the notes after them."], "notes_on_the_results": {"doubts": ["Its lowest form, or one on its route, disturbs atoms half a cell apart, and so feels its own image. A larger cell could change its energies by more than in our tests. "]}, "run_times": ["r²SCAN relaxation of the crystal, and its stresses in each functional, in our DFT code (2 atoms): 18 s on 16 vCPUs (AMD EPYC).", "r²SCAN relaxation in our DFT code, 5 runs (107 to 108 atoms): 10 to 116 s each on 16 vCPUs (AMD EPYC).", "r²SCAN single point, with a search for lower electronic states, in our DFT code (108 atoms): 209 s on 16 vCPUs (AMD EPYC).", "PBEsol single point, with a search for lower electronic states, in our DFT code, 14 runs (107 to 216 atoms): 12 to 23 s each on one H200.", "RPBE single point, with a search for lower electronic states, in our DFT code, 14 runs (107 to 216 atoms): 12 to 24 s each on one H200.", "r²SCAN vibrations in our DFT code, 7 runs (107 to 216 atoms): 12 to 2,348 s each on one H200.", "search for forms and paths on a learned potential, 2 runs (107 to 215 atoms): 886 to 2,009 s each on 16 vCPUs (Intel Xeon).", "r²SCAN single points on proposed structures in our DFT code, 4 runs (107 atoms): 35 to 256 s each on 16 vCPUs (AMD EPYC).", "r²SCAN climbing-image elastic band in our DFT code, 3 runs (107 atoms): 595 to 724 s each on 16 vCPUs (AMD EPYC).", "r²SCAN single point, with a search for lower electronic states, in our DFT code, 13 runs (107 to 216 atoms): 18 to 42 s each on one H200.", "r²SCAN relaxation in our DFT code, 4 runs (215 to 216 atoms): 13 to 16 s each on one H200.", "r²SCAN vibrations in our DFT code (216 atoms): 19 s on one H100.", "r²SCAN single points on proposed structures in our DFT code, 4 runs (215 atoms): 12 to 23 s each on one H200.", "r²SCAN relaxation in our DFT code (215 atoms): 15 s on one H100.", "r²SCAN climbing-image elastic band in our DFT code, 3 runs (215 atoms): 42 to 50 s each on one H200."]}